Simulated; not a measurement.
{"what": "One Ar atom of 25 eV hits a monolayer of MoS₂, along the normal, as an ion from a plasma would", "aimed_at": "point 1 of an evenly scattered sequence", "series": "Other records change one of the energy, the projectile, the angle, the aim and the surface.", "method": "Born–Oppenheimer dynamics on r²SCAN forces from plane-wave PAW DFT in VASP, at a cutoff of 400 eV, with the PAW files S_GW, Mo_sv_GW and Ar_GW, the Γ point, Gaussian smearing of 0.08 eV and no dipole correction. Our script moved the atoms by velocity Verlet, with a varying time step. The slab was relaxed in r²SCAN, to forces of 0.01 eV/Å, and starts at rest, with no thermal or zero-point motion. The Ar arrives as a neutral atom with 25 eV far from the surface, and stands for an ion that has been neutralised on its way in. Atoms over 7.1 Å to the side of the first contact have a weak friction, which takes up what would have spread sideways, unless the projectile has touched them or they're off their sites. Spin-polarised states are tried as atoms come loose. They're also tried every 70 steps while a bond is broken. If a trial's state is lower, and the atom or group that gains the moment is loose, that gets the difference back as motion, having been pulled back by too high a state. Otherwise the difference is lost. Whatever comes clear of the slab is taken out of the cell, and its energy is corrected for the rest of its way by calculating it and the slab apart. The run ends 60 fs after the last atom had 1 eV or was on its way out, or at a limit of time or steps. It goes on for up to 510 fs after the hardest collision while a halogen, or a projectile heavier than He, is driven in and most of the energy is potential, since it may then rebound. If a bond has changed, or the slab has gained or lost an atom, it's then relaxed with its back held, which is a sudden quench.", "surface": "The sheet has the bulk crystal's lattice, and hangs free. For this impact it was repeated sideways, to 2.25 times the area. The cell is Mo₃₆S₇₂, over 314 Å², and 3.1 Å thick.", "known_errors": "This is one trajectory, and no yield or mean. The first collision changes smoothly with the aim and the energy, but what leaves and what damage stays can change wholly with a shift of a few tenths of an Å, as a real surface's vibrations would bring. The surface is undamaged, where one under a plasma is soon disordered. The electrons stay in their ground state, so an ion's neutralisation energy and any heating of the electrons are left out. Along the part of its path that lies no more than 1 Å outside the slab, Lindhard and Scharff's formula puts the projectile's loss to them at 0.8 eV (3% of its energy), which is only a rough guide for so slow an atom. The usual cells' sizes and frictions were tested with the learned potential NEP89 and a ZBL repulsion, on 780 impacts of Ar at 25 to 75 eV on 13 surfaces, against cells of about 800 to 1,500 atoms, which for the amorphous ones were wider but no deeper. The projectile's fate was the same in 97%, and the energy that it kept differed by a mean 0.4% of the impact's. Where either cell lost an atom off its top, both lost as many in about 70%. The counts of broken bonds differed by 28% of their mean. The sheet has no substrate, which would stiffen it, and could catch or send back what passes through. This sort of impact hasn't been checked against measurements.", "depths": "Depths count down from the host's top, which is the highest atom of its own elements in the slab at rest, outside any loose molecule, and are negative above that. Bonds are judged by distance.", "first_atoms_near_the_line_of_flight_in_r²SCAN": [{"atom": "S", "depth_Å": 0.0, "off_the_line_by_Å": 1.44, "bonded_to": "3 Mo", "its_shortest_bond_Å": 2.4, "Bader_charge_e": -0.65}, {"atom": "S", "depth_Å": 0.0, "off_the_line_by_Å": 1.89, "bonded_to": "3 Mo", "its_shortest_bond_Å": 2.4, "Bader_charge_e": -0.65}, {"atom": "Mo", "depth_Å": 1.56, "off_the_line_by_Å": 1.42, "bonded_to": "6 S", "its_shortest_bond_Å": 2.4, "Bader_charge_e": 1.29}, {"atom": "Mo", "depth_Å": 1.56, "off_the_line_by_Å": 1.91, "bonded_to": "6 S", "its_shortest_bond_Å": 2.4, "Bader_charge_e": 1.29}], "outcome_in_r²SCAN": "The Ar is reflected, and keeps 7.10 eV (28.4% of its energy). Nothing else leaves within 687 fs. No bond is left broken or new.", "the_trajectory_in_r²SCAN": {"fs": 687, "steps": 201, "the_projectile's_greatest_depth_Å": 0.4, "its_closest_approaches_Å": {"Mo": 2.24, "S": 1.88}, "falls_to_a_lower_electronic_state": ["0.20 eV at 197 fs"], "what_came_clear": [{"what": "Ar", "through": "the top", "clear_after_fs": 230, "kinetic_energy_far_away_eV": 7.1, "degrees_from_the_normal": 23, "turned_by_degrees": 157, "cost_of_the_rest_of_its_way_when_taken_out_eV": 0.01}], "greatest_kinetic_energy_of_one_of_the_slab's_atoms_eV": {"S": {"in_the_trajectory": 3.29, "from_a_head-on_collision_of_two_free_atoms": 24.7}, "Mo": {"in_the_trajectory": 2.9, "from_a_head-on_collision_of_two_free_atoms": 20.75}}, "where_the_energy_is_at_the_end_eV": {"the_motion_of_all_that_left": 7.1, "the_motion_of_all_that_stayed": 6.58, "potential_energy": 6.61, "taken_up_by_friction": 4.48, "lost_in_changes_of_electronic_state": 0.2, "lost_by_the_total's_error": 0.02}, "some_steps": {"columns": ["fs", "the projectile's depth, Å", "its kinetic energy, eV", "its nearest atom, Å", "the slab's kinetic energy, eV", "the potential energy, eV"], "rows": [[1.2, -3.42, 25.02, "S 3.71", 0.0, -0.02], [7.1, -2.77, 24.91, "S 3.12", 0.0, 0.1], [13.1, -2.12, 24.05, "S 2.57", 0.01, 0.97], [19.2, -1.48, 20.55, "S 2.11", 0.2, 4.28], [26.3, -0.84, 13.08, "S 1.88", 1.73, 10.26], [38.3, -0.12, 4.52, "S 2.10", 4.61, 15.93], [77.1, 0.36, 0.07, "Mo 2.36", 5.6, 19.42], [155.0, -0.39, 1.43, "S 2.49", 7.98, 15.45], [187.5, -1.56, 5.93, "S 2.54", 6.78, 11.96], [199.2, -2.17, 6.85, "S 2.89", 8.09, 9.42], [221.5, -3.36, 7.12, "S 3.79", 7.39, 9.64], [261.7, null, null, null, 7.27, 9.4], [682.7, null, null, null, 6.15, 7.07]]}}, "the_hardest_collision": {"about": "The step with the greatest force on the projectile, before anything had left. Its potential energy counts from the slab at rest and the projectile far away, and is a single point in each method on r²SCAN's structures.", "fs": 26.3, "depth_Å": -0.84, "nearest_atom": "S", "distance_Å": 1.88, "r²SCAN_force_eV_per_Å": 15.2, "the_projectile's_kinetic_energy_eV": 13.08, "potential_energy_eV": {"r²SCAN": 10.26, "r²SCAN+rVV10": 10.07, "PBEsol": 9.29, "RPBE": 10.64, "HSE06": 10.15}, "the_methods'_spread": "1.35 eV, which is 5% of the impact's energy"}, "starting_structure": {"about": "36 atoms at and beneath the first contact, relaxed in r²SCAN. All places are in Cartesian Å, with x and y from the aim, and z from the host's top. The line of flight crosses x = y = 0 at z = 2.00.", "cell": [[-19.039, 0.0, 0.0], [-9.52, -16.488, 0.0], [0.0, 0.0, 17.1]], "r²SCAN_gap_on_these_k-points_eV": 1.78, "atoms": ["S 0.26 -1.41 0.00", "S -1.33 1.34 0.00", "S 1.84 1.34 0.00", "S -2.92 -1.41 0.00", "S 3.43 -1.41 0.00", "S 0.26 4.08 0.00", "S -1.33 -4.16 0.00", "S 1.84 -4.16 0.00", "S -4.50 1.34 0.00", "S -2.92 4.08 0.00", "S 5.02 1.34 0.00", "S 3.43 4.08 0.00", "Mo -1.33 -0.50 -1.56", "Mo 1.84 -0.50 -1.56", "Mo 0.26 2.25 -1.56", "Mo 0.26 -3.25 -1.56", "Mo -2.92 2.25 -1.56", "Mo 3.43 2.25 -1.56", "Mo -2.92 -3.25 -1.56", "Mo -4.50 -0.50 -1.56", "Mo 3.43 -3.25 -1.56", "Mo 5.02 -0.50 -1.56", "Mo -1.33 5.00 -1.56", "Mo 1.84 5.00 -1.56", "S 0.26 -1.41 -3.11", "S -1.33 1.33 -3.11", "S 1.84 1.33 -3.11", "S -2.92 -1.41 -3.11", "S 3.43 -1.41 -3.11", "S 0.26 4.08 -3.11", "S -1.33 -4.16 -3.11", "S 1.84 -4.16 -3.11", "S -4.50 1.33 -3.11", "S -2.92 4.08 -3.11", "S 5.02 1.33 -3.11", "S 3.43 4.08 -3.11"]}, "run_times": ["r²SCAN relaxation in VASP (108 atoms): 1,553 s on 32 vCPUs (AMD EPYC).", "single points of a free atom or molecule in VASP, in several spin states (r²SCAN) (1 atoms): 32 s on 16 vCPUs (AMD EPYC).", "a leg of a r²SCAN trajectory in VASP, 6 runs (109 atoms): 2,678 to 7,725 s each on 32 vCPUs (AMD EPYC, Intel Xeon).", "single points in VASP (r²SCAN, r²SCAN+rVV10, PBEsol, RPBE), 2 runs (108 to 109 atoms): 705 to 1,070 s each on 32 vCPUs (Intel Xeon).", "single points of a free atom or molecule in VASP, in several spin states (r²SCAN, r²SCAN+rVV10, PBEsol, RPBE) (1 atoms): 54 s on 16 vCPUs (AMD EPYC).", "r²SCAN single point in VASP, with Bader's charges by critic2 (108 atoms): 309 s on 32 vCPUs (AMD EPYC).", "single points in VASP (r²SCAN, HSE06), 2 runs (108 to 109 atoms): 3,628 to 6,014 s each on 32 vCPUs (AMD EPYC).", "single points of a free atom or molecule in VASP, in several spin states (r²SCAN, HSE06) (1 atoms): 52 s on 16 vCPUs (AMD EPYC)."]}